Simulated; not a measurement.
{"series": "Ideal strengths of zinc-blende ZnTe", "what_changes": "the load", "about": "These values are gathered from the members' own records, and the series may have further members that aren't given here. A pair of members is compared in the methods that have both. The methods disagree on it if two put it in opposite orders, each by more than any stated margin, and it's otherwise too close to tell if one is within that margin. Signs are counted likewise. A percentage is null where the mean size is within the margin. Agreement between methods doesn't show that they're right.", "quantities": [{"quantity": "the peak stress, in GPa", "methods_and_checks": [{"for": ["tension along [1 0 0]", "tension along [1 1 0]", "tension along [1 1 1]"], "about": "The ideal strength is the first peak of the true stress against the engineering strain, along a path that keeps the cell's periodicity and the symmetry that the load leaves. It is an upper bound for a crystal with no defects, and real ones usually fail far below it. Each functional followed its own path in VASP 6.6.1 (a patched build), but any value of HSE06's is an estimate from a single point. On the cases calculated so far, the main method missed its check against published measurements, most of them taken from abstracts or at second hand: the limit in tension should be at least the strength of the best whiskers, nanowires and sheets, and was 2.4 times that at the median of 31 axes. But it was over 10% below in 5, mostly fcc metals along [1 1 0], whose measurements are themselves doubtful. Over all, the order was right in 84% of the pairs whose measurements differ by over 30%."}, {"for": ["shear on (1 1 1) along [-1 -1 2]", "shear on (1 1 1) along [1 -1 0]", "shear on (1 1 1) along [1 1 -2]"], "about": "The ideal strength is the first peak of the true stress against the engineering strain, along a path that keeps the cell's periodicity and the symmetry that the load leaves. It is an upper bound for a crystal with no defects, and real ones usually fail far below it. Each functional followed its own path in VASP 6.6.1 (a patched build), but any value of HSE06's is an estimate from a single point. On the cases calculated so far, the main method missed its check against published measurements, most of them taken from abstracts or at second hand: a crystal's lowest limit in shear differed from the stress at an indenter's first pop-in by 38% (1.9 GPa) at the median of 22 crystals, and was the higher in 12, and the order was right in 83% of the pairs whose measurements differ by over 30%."}], "members": [{"member": "tension along [1 0 0]", "note": "In r²SCAN the path becomes unstable at about 28.2% strain and 14.1 GPa, which is 83% of its highest stress, by a soft phonon at q = (0, 1, 0). Beyond that the crystal would leave this path. It may fail there, or turn into a less symmetric form that carries more, which wasn't followed.", "r2SCAN": 17.1, "PBEsol": 15.5, "RPBE": 12.9, "HSE06": 19.3}, {"member": "tension along [1 1 0]", "r2SCAN": 7.7, "PBEsol": 7.61, "RPBE": 6.02, "HSE06": 7.78}, {"member": "tension along [1 1 1]", "r2SCAN": 7.71, "PBEsol": 8.24, "RPBE": 5.13, "HSE06": 7.29}, {"member": "shear on (1 1 1) along [-1 -1 2]", "r2SCAN": 6.63, "PBEsol": 6.39, "RPBE": 4.98, "HSE06": 6.45}, {"member": "shear on (1 1 1) along [1 -1 0]", "note": "The peak is far out, so a distortion that the path forbids may well set in much earlier.", "r2SCAN": 4.25, "PBEsol": 3.72, "RPBE": 3.72, "HSE06": 4.23}, {"member": "shear on (1 1 1) along [1 1 -2]", "note": "HSE06's estimate is rough, since on its coarser k-mesh the same estimate of r²SCAN's own stress is 6% off. The peak is far out, so a distortion that the path forbids may well set in much earlier.", "r2SCAN": 4.17, "PBEsol": 3.17, "RPBE": 3.5, "HSE06": 4.16}], "agreement": {"margin": 0.2, "all methods": {"on_each_member's_sign": {"agree": 6, "disagree": 0}, "on_each_pair's_order": {"agree": 12, "disagree": 1, "too_close_to_tell": 2}}, "PBEsol against r2SCAN": {"on_each_member's_sign": {"agree": 6, "disagree": 0}, "on_each_pair's_order": {"agree": 13, "disagree": 0, "too_close_to_tell": 2}, "mean_difference": -0.488, "mean_absolute_difference_as_percent_of_the_mean_size": 8.4, "mean_absolute_difference_in_changes_between_members_as_percent_of_their_mean_size": 18.0}, "RPBE against r2SCAN": {"on_each_member's_sign": {"agree": 6, "disagree": 0}, "on_each_pair's_order": {"agree": 12, "disagree": 0, "too_close_to_tell": 3}, "mean_difference": -1.89, "mean_absolute_difference_as_percent_of_the_mean_size": 23.8, "mean_absolute_difference_in_changes_between_members_as_percent_of_their_mean_size": 31.7}, "HSE06 against r2SCAN": {"on_each_member's_sign": {"agree": 6, "disagree": 0}, "on_each_pair's_order": {"agree": 13, "disagree": 0, "too_close_to_tell": 2}, "mean_difference": 0.275, "mean_absolute_difference_as_percent_of_the_mean_size": 6.1, "mean_absolute_difference_in_changes_between_members_as_percent_of_their_mean_size": 18.3}}}, {"quantity": "the strain at the peak, in per cent", "methods_and_checks": [{"for": ["tension along [1 0 0]", "tension along [1 1 0]", "tension along [1 1 1]"], "about": "The ideal strength is the first peak of the true stress against the engineering strain, along a path that keeps the cell's periodicity and the symmetry that the load leaves. It is an upper bound for a crystal with no defects, and real ones usually fail far below it. Each functional followed its own path in VASP 6.6.1 (a patched build), but any value of HSE06's is an estimate from a single point. On the cases calculated so far, the main method missed its check against published measurements, most of them taken from abstracts or at second hand: the limit in tension should be at least the strength of the best whiskers, nanowires and sheets, and was 2.4 times that at the median of 31 axes. But it was over 10% below in 5, mostly fcc metals along [1 1 0], whose measurements are themselves doubtful. Over all, the order was right in 84% of the pairs whose measurements differ by over 30%."}, {"for": ["shear on (1 1 1) along [-1 -1 2]", "shear on (1 1 1) along [1 -1 0]", "shear on (1 1 1) along [1 1 -2]"], "about": "The ideal strength is the first peak of the true stress against the engineering strain, along a path that keeps the cell's periodicity and the symmetry that the load leaves. It is an upper bound for a crystal with no defects, and real ones usually fail far below it. Each functional followed its own path in VASP 6.6.1 (a patched build), but any value of HSE06's is an estimate from a single point. On the cases calculated so far, the main method missed its check against published measurements, most of them taken from abstracts or at second hand: a crystal's lowest limit in shear differed from the stress at an indenter's first pop-in by 38% (1.9 GPa) at the median of 22 crystals, and was the higher in 12, and the order was right in 83% of the pairs whose measurements differ by over 30%."}], "members": [{"member": "tension along [1 0 0]", "note": "In r²SCAN the path becomes unstable at about 28.2% strain and 14.1 GPa, which is 83% of its highest stress, by a soft phonon at q = (0, 1, 0). Beyond that the crystal would leave this path. It may fail there, or turn into a less symmetric form that carries more, which wasn't followed.", "r2SCAN": 42.5, "PBEsol": 37.5, "RPBE": 40.0}, {"member": "tension along [1 1 0]", "r2SCAN": 27.5, "PBEsol": 25.0, "RPBE": 25.0}, {"member": "tension along [1 1 1]", "r2SCAN": 13.5, "PBEsol": 15.0, "RPBE": 11.2}, {"member": "shear on (1 1 1) along [-1 -1 2]", "r2SCAN": 31.5, "PBEsol": 35.0, "RPBE": 28.0}, {"member": "shear on (1 1 1) along [1 -1 0]", "note": "The peak is far out, so a distortion that the path forbids may well set in much earlier.", "r2SCAN": 42.0, "PBEsol": 35.0, "RPBE": 38.5}, {"member": "shear on (1 1 1) along [1 1 -2]", "note": "HSE06's estimate is rough, since on its coarser k-mesh the same estimate of r²SCAN's own stress is 6% off. The peak is far out, so a distortion that the path forbids may well set in much earlier.", "r2SCAN": 56.0, "PBEsol": 42.0, "RPBE": 50.7}], "agreement": {"margin": 2.0, "all methods": {"on_each_member's_sign": {"agree": 6, "disagree": 0}, "on_each_pair's_order": {"agree": 13, "disagree": 0, "too_close_to_tell": 2}}, "PBEsol against r2SCAN": {"on_each_member's_sign": {"agree": 6, "disagree": 0}, "on_each_pair's_order": {"agree": 13, "disagree": 0, "too_close_to_tell": 2}, "mean_difference": -3.92, "mean_absolute_difference_as_percent_of_the_mean_size": 15.7, "mean_absolute_difference_in_changes_between_members_as_percent_of_their_mean_size": 43.1}, "RPBE against r2SCAN": {"on_each_member's_sign": {"agree": 6, "disagree": 0}, "on_each_pair's_order": {"agree": 14, "disagree": 0, "too_close_to_tell": 1}, "mean_difference": -3.27, "mean_absolute_difference_as_percent_of_the_mean_size": 9.2, "mean_absolute_difference_in_changes_between_members_as_percent_of_their_mean_size": 7.1}}}]}